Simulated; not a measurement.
{"formula": "Ag3Ga", "space_group": "Pmmn", "property": "plasma frequency and Fermi velocity", "method": {"name": "r²SCAN", "program": "The DFT code and BoltzTraP2 26.3.1", "known_error": "In our tests on 28 metals, its plasma frequencies missed the measured ones by 13% in the median and were mostly too high, most of all in the magnets Fe and FeSn, at 1.7 and 2.6 times the measured."}, "notes": ["BoltzTraP2 interpolated the bands from 630 irreducible k-points. The sums over the Fermi surface are at 300 K, without spin–orbit coupling. The plasma frequency is Drude's, unscreened. All electrons are taken to have one mean free path λ, which isn't calculated. Correlations that make electrons heavier are left out."], "caution": "The crystal's structure or ground state is in some doubt; see the notes after the results.", "structure": {"origin_choice": 2, "cell": {"a": 4.669, "b": 5.772, "c": 5.019}, "sites": [["Ag", "2a", 0.25, 0.25, 0.1567], ["Ag", "4e", 0.25, 0.0009, 0.6661], ["Ga", "2b", 0.25, 0.75, 0.1756]], "relaxed_in": "r²SCAN", "starting_structure": "a guess, made by putting other elements into a known structure and scaling its cell"}, "values": {"plasma_frequency_eV": 7.57, "rms_fermi_velocity_1e5_m_per_s": 11.3, "resistivity_times_mean_free_path_1e-16_ohm_m2": 10.1, "lowest_plasma_frequency_eV": 7.16, "highest_plasma_frequency_eV": 8.25, "resistivity_times_mean_free_path_along_best_axis_1e-16_ohm_m2": 8.77, "resistivity_times_mean_free_path_along_worst_axis_1e-16_ohm_m2": 11.0}, "ground_state": {"method": "r²SCAN", "program": "dft", "energy_above_hull_meV_per_atom": 24, "magnetic_order": "none"}, "notes_on_the_results": {"notes": ["The plasma frequency is 8.25 eV along a, 7.25 along c and 7.16 along b, with a root mean square of 7.57. On their own k-mesh, these sums have 0.29 states per eV and atom at the Fermi level.", "The resistivity times λ is 8.77 × 10⁻¹⁶ Ω m² along a, 10.7 along b and 11.0 along c, with a harmonic mean of 10.1.", "The remaining notes are on the crystal's structure and ground state.", "Another structure of this formula, one built by analogy with a form of Ag₃Al, in space group R3, lies 24 meV per atom below the crystal."]}, "run_times": {"this_property": ["r²SCAN single point with band energies (8 atoms, 336 k-points, bands at 108 k-points): 35 s on 4 vCPUs (Intel Xeon).", "r²SCAN single point with band energies, 4 runs (8 atoms, 336 k-points): from 11 s (bands at 250 k-points) to 30 s (bands at 320 k-points) on 16 vCPUs (Intel Xeon), summing to 83 s.", "BoltzTraP2, band interpolation and Boltzmann transport, 3 runs (8 atoms, 4 bands): from 8 s (108 irreducible k-points) to 9 s (630 irreducible k-points) on 4 vCPUs (AMD EPYC), summing to 25 s.", "Together these used 26 vCPU-minutes."]}}